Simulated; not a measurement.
{"formula": "KGe2Te4", "space_group": "Cm", "property": "Bader charges", "method": {"name": "r²SCAN+rVV10, with Bader's analysis of the density", "program": "our DFT code", "known_error": "In our tests on over 100 crystals, our DFT code's and VASP's mean charges of an element differed by 0.01 e in the median, and by about 0.3 e at most, in perchlorates, where our DFT code's match a calculation with all the electrons."}, "notes": ["Sites are numbered by element in the order of the structure's list, and are given only where an element's atoms differ by 0.05 e or more.", "A Bader charge is not an oxidation state: in a salt it's usually smaller, and in an alloy it also counts how the atoms share the space.", "Our own script averages the atoms' charges, and gives any maximum of the density on a bond between two like atoms of a non-metal or metalloid to those atoms.", "The values leave out spin–orbit coupling.", "The remaining notes are on the crystal's structure and ground state.", "Without spin–orbit coupling, a narrow gap in r²SCAN+rVV10 of a compound of Sb, Te, Hg or Tl can be too wide as well as too narrow.", "With spin–orbit coupling a gap in r²SCAN+rVV10 is usually too narrow, so it needn't be nearer the real one than the gap without."], "values": {"mean_charges_e": {"K": 0.81, "Ge": 0.43, "Te": -0.42}, "charges_of_unlike_sites_e": {"Te1": -0.47, "Te2": -0.38, "Te3": -0.58, "Te4": -0.35, "Te5": -0.32}, "mean_basin_volumes_Å3": {"K": 23.2, "Ge": 22.1, "Te": 45.6}}, "structure": {"cell": {"a": 6.775, "b": 19.657, "c": 7.533, "beta": 95.33}, "sites": [["K", "4b", 0, 0.1594, 0], ["Ge", "2a", 0.3916, 0, 0.575], ["Ge", "2a", 0.4657, 0, 0.0768], ["Ge", "4b", 0.4706, 0.1891, 0.3949], ["Te", "2a", 0.1559, 0, 0.8224], ["Te", "2a", 0.1653, 0, 0.2857], ["Te", "4b", 0.005, 0.34, 0.0701], ["Te", "4b", 0.1095, 0.1924, 0.4995], ["Te", "4b", 0.1506, 0.4015, 0.6066]], "relaxed_in": "r²SCAN+rVV10", "starting_structure": "a guess, made by putting other elements into another crystal's structure, and relaxing or resizing it with learned potentials"}, "ground_state": {"method": "r²SCAN+rVV10", "program": "our DFT code", "energy_above_hull_meV_per_atom": 20, "magnetic_order": "none"}, "run_times": {"this_property": ["Our DFT code, r²SCAN+rVV10 single point with Bader charges (14 atoms, 80 k-points): 47 s on 16 vCPUs (Intel Xeon)."]}}